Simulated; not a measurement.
{"formula": "YCuTeS", "space_group": "P2_1/c", "property": "band gap", "method": {"name": "HSE06, without phonons or spin–orbit coupling, but for the values that name the coupling", "program": "dft", "known_error": "In our tests on 80 compounds of Cu or Ag, HSE06 missed the measured gap by 0.35 eV on average, and was usually too narrow."}, "notes": ["The change that spin–orbit coupling makes to the gap is from HSE06 made self-consistent with it.", "Coordinates of k are in the reciprocal axes of the conventional cell."], "structure": {"cell": {"a": 6.309, "b": 7.42, "c": 7.441, "beta": 92.73}, "sites": [["Y", "4e", 0.1377, 0.0227, 0.2699], ["Cu", "4e", 0.4229, 0.6543, 0.4637], ["Te", "4e", 0.3791, 0.1115, 0.7242], ["S", "4e", 0.0774, 0.7322, 0.4993]], "relaxed_in": "r²SCAN", "starting_structure": "a guess, made by putting other elements into another crystal's structure, and relaxing or resizing it with learned potentials"}, "values": {"band_gap_eV": 1.13, "gap_type": "direct", "valence_top_at": "Γ", "conduction_bottom_at": "Γ", "least_direct_gap_eV": 1.13, "band_gap_with_spin_orbit_eV": 0.99, "least_direct_gap_with_spin_orbit_eV": 0.99}, "ground_state": {"method": "r²SCAN", "program": "dft", "energy_above_hull_meV_per_atom": 35, "band_gap_eV": 0.7, "band_gap_with_spin_orbit_eV": 0.6, "magnetic_order": "none"}, "notes_on_the_results": {"notes": ["The conduction bands are as low at a point near k = (0.13, 0, −0.05), to within 0.01 eV."]}, "run_times": {"this_property": ["HSE06 single point with band energies, 2 runs (16 atoms): 14 s (12 k-points, bands at 1 k-point) and 37 s (54 k-points, bands at 4 k-points) on 16 vCPUs (AMD EPYC).", "HSE06 single point (16 atoms, 54 k-points): 34 s on 16 vCPUs (AMD EPYC).", "HSE06+SOC single point with band energies (16 atoms, 12 k-points, bands at 1 k-point): 68 s on 32 vCPUs (AMD EPYC).", "Together these used 59 vCPU-minutes."]}}